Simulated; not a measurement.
{"step": "CH2C(O)O* + O* → CHC(O)O* + OH*", "face": "Mo(321)", "method": "r²SCAN+rVV10 single points in two plane-wave PAW programs, our DFT code and VASP 6.6.1 (at 600 eV, mostly on its GW or hard potentials, with real-space projectors and from a rough start in RPBE), on a saddle and the minima on its two sides, as rev-vdW-DF2 made them from a learned potential's path. They share the slab of 66 atoms, the k-mesh and the smearing. Both values are without spin, so that they can be compared. rev-vdW-DF2 found no moment at the saddle, though r²SCAN may have a lower, magnetic state. The minima needn't be the lowest states of the reactants and products, and a star marks what is adsorbed. This tests the programs, and says nothing of the functional's own error.", "bonded": {"before": "C to 3 Mo; H to 1 Mo; C to 2 Mo; O to 1 Mo (×2); O to 3 Mo", "top": "C to 3 Mo; H to 1 Mo (×2); C to 2 Mo; O to 1 Mo (×2); O to 3 Mo", "after": "C to 3 Mo (×2); H to 1 Mo; O to 1 Mo (×2); O to 3 Mo"}, "top_above_the_minimum_before_it_eV": {"our DFT code": 1.23, "VASP": 1.226, "difference": "0.004 eV, 0.3% of their mean size"}, "top_above_the_minimum_after_it_eV": {"our DFT code": 0.565, "VASP": 0.56, "difference": "0.005 eV, 0.9% of their mean size"}, "run_times": ["r²SCAN+rVV10 single point on a slab in our DFT code, with a search for lower electronic states, 3 runs (73 atoms): 189 to 560 s each on 16 vCPUs (AMD EPYC, Intel Xeon)."]}